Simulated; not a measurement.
{"material": "Cmcm LaRh(010) on Cmcm Ta₃N₅(001)", "family": "metals on semiconductors and insulators", "design": {"substrate": "Ta3N5", "film": "LaRh", "fit": 1}, "method": "One abrupt interface between two stoichiometric slabs in vacuum, at 0 K, with the film strained to the substrate. Indices are on the axes of each space group's standard setting. Each crystal was relaxed beforehand in r²SCAN+rVV10 in VASP. The learned potential PET-MAD ranked its faces and endings, and with D3 chose the arrangement, and but for magnetic metals and some other magnets set the film's thinning and inner displacements and each slab's far face, which DFT holds as they are. r²SCAN+rVV10 in our DFT code (PAW, 480 eV, dipole correction) relaxed up to 6 Å on each side of the interface, and the same atoms of each slab alone, for up to three pairs of endings. The values are those of the pair with the highest work of separation less the cost of its two cuts, which is the potential's less what the bare slabs gain in DFT. Band edges are those of the unstrained bulk crystals in HSE06, plus any spin–orbit shift from r²SCAN in VASP, lined up by the atoms' potentials in each slab's middle, and followed to the interface along any field there.", "check_against_measurements": {"summary": "The barriers were compared with published measurements on 249 pairs, whatever face was measured and with a pair's two barriers related by its measured gap, and were 0.45 eV off for electrons and 0.53 for holes (root mean square), with the largest misses on wide gaps. Their differences between two substrates under one metal beat predicting none, though for electrons only narrowly without the gaps of over 5 eV, but those between two metals on one substrate didn't: they were 0.44 eV off against 0.38, though 70% of those measured at 0.2 eV or more had the right sign. The works were compared with those of 62 pairs, mostly from liquid drops on ceramics or glass and then raised by 28% (the median by which the solid metals' calculated surface energies exceed their liquids' measured surface tensions), and were 0.76 J/m² too high on average, most of all on nitrides, SiC and diamond, and their differences were worse than predicting none (1.04 against 0.54 J/m²). The dipole is unchecked. Where two metals' barriers were calculated to differ by 0.65 eV or more, the measured difference was typically a third of that, so a ranking of metals is the calculation's, and may not hold in real contacts. The 25 electron barriers that were calculated at 0.6 eV or less, with 1.5 eV or more for holes, were 0.5 eV too low on average. About a fifth of the library was added after this comparison: most of its magnets, ordered alloys and semimetals, every crystal of over 24 atoms, and those with Pr, Nd or a noble gas. Eleven electron barriers with those metals, seven of them Cr's, were then 0.77 eV off, or 0.43 without Cr on BN, which was 2.2 eV too low. Three more were stopped unfinished.", "properties": {"electron barrier": {"bar": "missed, with an error in a change of substrate of 0.63 eV, against a bar of 0.40 and 1.31 for predicting no change", "least_change_taken_as_resolved": "0.65 eV"}, "hole barrier": {"bar": "missed, with an error in a change of substrate of 0.80 eV, against a bar of 0.40 and 1.71 for predicting no change", "least_change_taken_as_resolved": "0.8 eV"}}, "failed": {"a barrier's change between two metals on one substrate": "an error of 0.44 eV, against a bar of 0.40 and 0.38 for predicting no change", "work of separation": "an error in a change of 1.04 J/m², against a bar of 0.45 and 0.54 for predicting no change"}}, "known_limit": "Against measurements of liquid metals on crystals with a gap, this method's works of separation did worse than predicting no change. They are those of ideal, clean faces, and can be many times the measured ones, above all on diamond, SiC and nitrides. Our DFT code often warns that a k-mesh, which is shifted off Γ, lacks the crystal's symmetry. For 107 bulk crystals with that warning, the HSE06 gaps were within 0.1 eV of VASP's. Its effect on the slabs is untested.", "warnings": ["Nothing tests how far the two crystals would react in time, or whether this interface could be grown. Other faces, endings or oxygen contents can give very different values."], "caution": "Some of these results are doubtful; see the notes after them.", "substrate": {"formula": "Ta3N5", "space_group": "Cmcm", "lattice_lengths_A": [3.874, 10.24, 10.272], "face": "(001)", "cells_in_the_ending": 1, "outer_planes_before_relaxing": "TaN, N at 0.6 Å, TaN at 2.0 Å", "on_the_relaxed_bare_face": "each element's outermost atom lies at a depth of 0.0 Å for N and 0.2 Å for Ta", "hse06_gap_eV": 2.24, "r2scan_rvv10_gap_without_spin_orbit_coupling_eV": 1.58, "spin_orbit_coupling_included": true, "bare_ionisation_energy_eV": 5.39, "bare_electron_affinity_eV": 3.15}, "film": {"formula": "LaRh", "space_group": "Cmcm", "lattice_lengths_A": [3.966, 11.513, 4.098], "face": "(010)", "cells_in_the_ending": 1, "outer_planes_before_relaxing": "La, Rh at 0.6 Å, Rh at 2.6 Å", "on_the_relaxed_bare_face": "each element's outermost atom lies at a depth of 0.0 Å for La and 0.6 Å for Rh", "note": "The lattice lengths are the unstrained crystal's, and the bare levels the strained film's.", "bare_work_function_eV": 2.78}, "fit": "5 cells of LaRh(010) on 4 of Ta₃N₅(001), with [100] along [100], in 79.3 Å² and 200 atoms; the film is strained by +0.0% and −2.3% in the plane and +2.0% along its normal", "values": {"electron_barrier_eV": 0.2, "hole_barrier_eV": 2.03, "work_of_separation_J_per_m2": 2.05, "shortest_distance_across_A": 2.09, "interface_dipole_eV": -0.57}, "standard_errors": {"electron_barrier_eV": 0.2, "hole_barrier_eV": 0.2, "interface_dipole_eV": 0.2}, "definitions": {"electron_barrier_eV": "The substrate's conduction edge less the Fermi level.", "hole_barrier_eV": "The Fermi level less the substrate's valence edge.", "work_of_separation_J_per_m2": "The energy to part the interface into two relaxed slabs, with the film still strained.", "shortest_distance_across_A": "The shortest distance between an atom of the substrate and one of the film.", "interface_dipole_eV": "How far joining raises the film's levels against the substrate's, from where a common vacuum level puts them.", "standard_errors": "Rough allowances for tied endings, a field in a slab, charge in r²SCAN's bands or a semimetal's gap on the k-mesh. They aren't statistical, and leave out the method's own error."}, "search": ["the learned potential PET-MAD, with D3's dispersion, relaxed 32 placings, and has a work of separation of 2.13 J/m² for this one", "Ta₃N₅ ends, before relaxing and in one cell of its face, in TaN, N at 0.6 Å, TaN at 2.0 Å", "LaRh ends, before relaxing and in one cell of its face, in La, Rh at 0.6 Å, Rh at 2.6 Å"], "other_endings": [], "bonding": "shortest distance across 2.09 Å (Rh–N, the film's atom first); contacts within 1.17 times their covalent radii and 0.7 Å of both atoms' shortest: Rh–N 1.3 per nm² at 2.09 Å, La–N 13.9 per nm² at 2.48–3.14 Å, Rh–Ta 3.8 per nm² at 2.72–2.79 Å, La–Ta 6.3 per nm² at 3.17–3.35 Å", "structure": {"cell_A": [[3.874, 0.0, 0.0], [0.0, 20.481, 0.0], [0.0, 0.0, 50.4]], "symbols": "Ta N N Ta N N N Ta Ta N N Ta N N N Ta Ta N N Ta N N N Ta Ta N N Ta N N N Ta Ta N N Ta N N N Ta Ta N N Ta N N N Ta Ta N N Ta N N N Ta Ta N N Ta N N N Ta Ta N N Ta N N N Ta Ta N N Ta N N N Ta Ta N N Ta N N N Ta Ta N N Ta N N N Ta Ta N N Ta N N N Ta Ta N N Ta N N N Ta Ta N N Ta N N N Ta Ta N N Ta N N N Ta Ta N N Ta N N N Ta Ta N N Ta N N N Ta Ta N N Ta N N N Ta Ta N N Ta N N N Ta La Rh Rh La La Rh Rh La La Rh Rh La La Rh Rh La La Rh Rh La La Rh Rh La La Rh Rh La La Rh Rh La La Rh Rh La La Rh Rh La", "substrate_atoms": 160, "positions_from_the_learned_potential_A": [[3.87, 11.7, 7.8], [1.93, 12.26, 7.54], [1.94, 15.06, 8.26], [1.94, 13.48, 9.36], [3.87, 12.75, 9.47], [1.94, 14.9, 10.87], [1.94, 12.23, 11.27], [0.0, 11.62, 11.47], [1.94, 13.99, 12.68], [0.0, 13.4, 12.82], [0.0, 10.72, 13.29], [0.0, 12.26, 14.64], [1.94, 12.93, 14.64], [0.0, 10.72, 15.98], [0.0, 13.4, 16.45], [1.94, 13.99, 16.59], [3.87, 11.61, 17.82], [1.94, 12.2, 17.96], [1.94, 14.88, 18.43], [1.94, 13.34, 19.77], [0.0, 12.67, 19.77], [1.94, 14.88, 21.12], [1.94, 12.2, 21.58], [3.87, 11.61, 21.72], [1.94, 13.99, 22.96], [0.0, 13.4, 23.1], [0.0, 10.72, 23.56], [0.0, 12.26, 24.91], [1.94, 12.93, 24.91], [0.0, 10.72, 26.25], [0.0, 13.4, 26.72], [1.94, 13.99, 26.86], [0.0, 11.61, 28.06], [1.93, 12.21, 28.23], [1.93, 14.93, 28.68], [1.9, 13.47, 30.02], [3.84, 12.84, 29.94], [1.93, 14.89, 31.42], [1.88, 12.16, 31.76], [3.82, 11.74, 31.63], [1.93, 16.82, 7.8], [3.87, 17.38, 7.54], [3.87, 20.18, 8.26], [3.87, 18.6, 9.36], [1.94, 17.87, 9.47], [0.0, 20.02, 10.87], [3.87, 17.35, 11.27], [1.94, 16.74, 11.47], [0.0, 19.11, 12.68], [1.94, 18.52, 12.82], [1.94, 15.84, 13.29], [1.94, 17.38, 14.64], [0.0, 18.05, 14.64], [1.94, 15.84, 15.98], [1.94, 18.52, 16.45], [0.0, 19.11, 16.59], [1.94, 16.73, 17.82], [0.0, 17.32, 17.96], [3.87, 20.0, 18.43], [3.87, 18.46, 19.77], [1.94, 17.79, 19.77], [3.87, 20.0, 21.12], [0.0, 17.32, 21.58], [1.94, 16.73, 21.72], [0.0, 19.11, 22.96], [1.94, 18.52, 23.1], [1.94, 15.84, 23.56], [1.94, 17.38, 24.91], [0.0, 18.05, 24.91], [1.94, 15.84, 26.25], [1.94, 18.52, 26.72], [0.0, 19.11, 26.86], [1.94, 16.77, 28.04], [3.87, 17.33, 28.26], [0.02, 19.99, 28.72], [0.0, 18.45, 30.13], [1.94, 17.75, 30.1], [3.67, 19.94, 31.46], [0.04, 17.34, 31.93], [1.95, 16.69, 31.86], [3.87, 1.46, 7.8], [1.93, 2.02, 7.54], [1.94, 4.82, 8.26], [1.94, 3.24, 9.36], [3.87, 2.51, 9.47], [1.94, 4.66, 10.87], [1.94, 1.99, 11.27], [0.0, 1.38, 11.47], [1.94, 3.75, 12.68], [0.0, 3.16, 12.82], [0.0, 0.48, 13.29], [0.0, 2.02, 14.64], [1.94, 2.69, 14.64], [0.0, 0.48, 15.98], [0.0, 3.16, 16.45], [1.94, 3.75, 16.59], [3.87, 1.37, 17.82], [1.94, 1.96, 17.96], [1.94, 4.64, 18.43], [1.94, 3.1, 19.77], [0.0, 2.43, 19.77], [1.94, 4.64, 21.12], [1.94, 1.96, 21.58], [3.87, 1.37, 21.72], [1.94, 3.75, 22.96], [0.0, 3.16, 23.1], [0.0, 0.48, 23.56], [0.0, 2.02, 24.91], [1.94, 2.69, 24.91], [0.0, 0.48, 26.25], [0.0, 3.16, 26.72], [1.94, 3.75, 26.86], [3.84, 1.35, 28.07], [1.89, 1.96, 28.23], [1.9, 4.66, 28.7], [1.81, 3.14, 30.06], [3.76, 2.49, 30.0], [2.04, 4.53, 31.47], [1.73, 1.78, 31.76], [3.65, 1.29, 31.7], [1.93, 6.58, 7.8], [3.87, 7.14, 7.54], [3.87, 9.94, 8.26], [3.87, 8.36, 9.36], [1.94, 7.63, 9.47], [0.0, 9.78, 10.87], [3.87, 7.11, 11.27], [1.94, 6.5, 11.47], [0.0, 8.87, 12.68], [1.94, 8.28, 12.82], [1.94, 5.6, 13.29], [1.94, 7.14, 14.64], [0.0, 7.81, 14.64], [1.94, 5.6, 15.98], [1.94, 8.28, 16.45], [0.0, 8.87, 16.59], [1.94, 6.49, 17.82], [0.0, 7.08, 17.96], [3.87, 9.76, 18.43], [3.87, 8.22, 19.77], [1.94, 7.55, 19.77], [3.87, 9.76, 21.12], [0.0, 7.08, 21.58], [1.94, 6.49, 21.72], [0.0, 8.87, 22.96], [1.94, 8.28, 23.1], [1.94, 5.6, 23.56], [1.94, 7.14, 24.91], [0.0, 7.81, 24.91], [1.94, 5.6, 26.25], [1.94, 8.28, 26.72], [0.0, 8.87, 26.86], [1.98, 6.5, 28.06], [0.05, 7.11, 28.31], [0.07, 9.77, 28.72], [0.16, 8.29, 30.17], [2.08, 7.59, 30.12], [3.84, 9.85, 31.48], [0.23, 7.01, 31.98], [2.19, 6.36, 31.75], [3.36, 13.12, 42.86], [1.42, 11.07, 42.28], [1.43, 13.12, 40.25], [3.36, 11.08, 39.72], [1.49, 13.23, 37.11], [3.38, 11.33, 37.03], [3.75, 12.0, 34.43], [1.82, 9.99, 33.38], [3.36, 9.03, 42.86], [1.42, 6.97, 42.28], [1.43, 9.02, 40.25], [3.36, 6.98, 39.72], [1.42, 9.13, 37.41], [3.12, 6.97, 36.96], [3.43, 9.3, 35.3], [0.7, 7.02, 34.53], [3.36, 4.93, 42.86], [1.42, 2.88, 42.28], [1.43, 4.93, 40.25], [3.36, 2.88, 39.72], [1.26, 4.8, 37.31], [3.31, 2.85, 36.57], [2.86, 5.06, 34.88], [1.41, 3.29, 33.72], [3.36, 0.83, 42.86], [1.42, 19.26, 42.28], [1.43, 0.83, 40.25], [3.36, 19.27, 39.72], [1.47, 0.76, 36.89], [3.49, 19.14, 36.04], [3.55, 1.07, 34.43], [1.58, 19.58, 33.42], [3.36, 17.22, 42.86], [1.42, 15.17, 42.28], [1.43, 17.22, 40.25], [3.36, 15.17, 39.72], [1.58, 17.15, 36.53], [3.6, 15.02, 36.08], [3.7, 16.79, 33.93], [1.83, 13.97, 33.72]], "relaxed_positions_A": [[3.87, 11.7, 7.8], [1.93, 12.26, 7.54], [1.94, 15.06, 8.26], [1.94, 13.48, 9.36], [3.87, 12.75, 9.47], [1.94, 14.9, 10.87], [1.94, 12.23, 11.27], [0.0, 11.62, 11.47], [1.94, 13.99, 12.68], [0.0, 13.4, 12.82], [0.0, 10.72, 13.29], [0.0, 12.26, 14.64], [1.94, 12.93, 14.64], [0.0, 10.72, 15.98], [0.0, 13.4, 16.45], [1.94, 13.99, 16.59], [3.87, 11.61, 17.82], [1.94, 12.2, 17.96], [1.94, 14.88, 18.43], [1.94, 13.34, 19.77], [0.0, 12.67, 19.77], [1.94, 14.88, 21.12], [1.94, 12.2, 21.58], [3.87, 11.61, 21.72], [1.94, 13.99, 22.96], [0.0, 13.4, 23.1], [0.0, 10.72, 23.56], [0.0, 12.26, 24.91], [1.94, 12.93, 24.91], [0.0, 10.72, 26.25], [0.0, 13.4, 26.72], [1.94, 13.99, 26.86], [0.0, 11.63, 28.05], [1.94, 12.21, 28.21], [1.93, 14.9, 28.68], [1.93, 13.44, 30.03], [3.86, 12.79, 29.95], [1.93, 14.82, 31.44], [1.92, 12.11, 31.75], [3.85, 11.65, 31.66], [1.93, 16.82, 7.8], [3.87, 17.38, 7.54], [3.87, 20.18, 8.26], [3.87, 18.6, 9.36], [1.94, 17.87, 9.47], [0.0, 20.02, 10.87], [3.87, 17.35, 11.27], [1.94, 16.74, 11.47], [0.0, 19.11, 12.68], [1.94, 18.52, 12.82], [1.94, 15.84, 13.29], [1.94, 17.38, 14.64], [0.0, 18.05, 14.64], [1.94, 15.84, 15.98], [1.94, 18.52, 16.45], [0.0, 19.11, 16.59], [1.94, 16.73, 17.82], [0.0, 17.32, 17.96], [3.87, 20.0, 18.43], [3.87, 18.46, 19.77], [1.94, 17.79, 19.77], [3.87, 20.0, 21.12], [0.0, 17.32, 21.58], [1.94, 16.73, 21.72], [0.0, 19.11, 22.96], [1.94, 18.52, 23.1], [1.94, 15.84, 23.56], [1.94, 17.38, 24.91], [0.0, 18.05, 24.91], [1.94, 15.84, 26.25], [1.94, 18.52, 26.72], [0.0, 19.11, 26.86], [1.94, 16.76, 28.06], [3.87, 17.33, 28.22], [0.0, 19.99, 28.73], [-0.01, 18.42, 30.13], [1.94, 17.72, 30.06], [3.72, 19.83, 31.52], [0.03, 17.26, 31.9], [1.95, 16.61, 31.86], [3.87, 1.46, 7.8], [1.93, 2.02, 7.54], [1.94, 4.82, 8.26], [1.94, 3.24, 9.36], [3.87, 2.51, 9.47], [1.94, 4.66, 10.87], [1.94, 1.99, 11.27], [0.0, 1.38, 11.47], [1.94, 3.75, 12.68], [0.0, 3.16, 12.82], [0.0, 0.48, 13.29], [0.0, 2.02, 14.64], [1.94, 2.69, 14.64], [0.0, 0.48, 15.98], [0.0, 3.16, 16.45], [1.94, 3.75, 16.59], [3.87, 1.37, 17.82], [1.94, 1.96, 17.96], [1.94, 4.64, 18.43], [1.94, 3.1, 19.77], [0.0, 2.43, 19.77], [1.94, 4.64, 21.12], [1.94, 1.96, 21.58], [3.87, 1.37, 21.72], [1.94, 3.75, 22.96], [0.0, 3.16, 23.1], [0.0, 0.48, 23.56], [0.0, 2.02, 24.91], [1.94, 2.69, 24.91], [0.0, 0.48, 26.25], [0.0, 3.16, 26.72], [1.94, 3.75, 26.86], [3.85, 1.36, 28.09], [1.91, 1.96, 28.21], [1.93, 4.67, 28.73], [1.87, 3.15, 30.1], [3.8, 2.47, 30.0], [1.94, 4.4, 31.59], [1.8, 1.67, 31.74], [3.72, 1.19, 31.67], [1.93, 6.58, 7.8], [3.87, 7.14, 7.54], [3.87, 9.94, 8.26], [3.87, 8.36, 9.36], [1.94, 7.63, 9.47], [0.0, 9.78, 10.87], [3.87, 7.11, 11.27], [1.94, 6.5, 11.47], [0.0, 8.87, 12.68], [1.94, 8.28, 12.82], [1.94, 5.6, 13.29], [1.94, 7.14, 14.64], [0.0, 7.81, 14.64], [1.94, 5.6, 15.98], [1.94, 8.28, 16.45], [0.0, 8.87, 16.59], [1.94, 6.49, 17.82], [0.0, 7.08, 17.96], [3.87, 9.76, 18.43], [3.87, 8.22, 19.77], [1.94, 7.55, 19.77], [3.87, 9.76, 21.12], [0.0, 7.08, 21.58], [1.94, 6.49, 21.72], [0.0, 8.87, 22.96], [1.94, 8.28, 23.1], [1.94, 5.6, 23.56], [1.94, 7.14, 24.91], [0.0, 7.81, 24.91], [1.94, 5.6, 26.25], [1.94, 8.28, 26.72], [0.0, 8.87, 26.86], [1.96, 6.51, 28.07], [0.03, 7.1, 28.25], [0.03, 9.79, 28.71], [0.08, 8.35, 30.13], [2.01, 7.7, 30.0], [3.86, 9.75, 31.54], [0.14, 6.85, 31.75], [2.11, 6.29, 31.52], [3.48, 12.98, 43.05], [1.53, 10.92, 42.47], [1.54, 12.97, 40.44], [3.47, 10.93, 39.91], [1.57, 13.03, 37.19], [3.47, 11.16, 37.0], [3.81, 11.81, 34.39], [1.87, 9.81, 33.41], [3.48, 8.88, 43.05], [1.53, 6.83, 42.47], [1.54, 8.88, 40.44], [3.47, 6.83, 39.91], [1.53, 8.93, 37.47], [3.31, 6.83, 37.01], [3.53, 9.12, 35.32], [0.58, 6.75, 34.33], [3.48, 4.78, 43.05], [1.53, 2.73, 42.47], [1.54, 4.78, 40.44], [3.47, 2.74, 39.91], [1.45, 4.69, 37.45], [3.51, 2.52, 36.72], [3.2, 4.69, 35.2], [1.63, 3.13, 33.76], [3.48, 0.69, 43.05], [1.53, 19.12, 42.47], [1.54, 0.68, 40.44], [3.47, 19.12, 39.91], [1.6, 0.59, 37.08], [3.61, 19.01, 35.97], [3.66, 0.95, 34.45], [1.69, 19.53, 33.46], [3.48, 17.07, 43.05], [1.53, 15.02, 42.47], [1.54, 17.07, 40.44], [3.47, 15.02, 39.91], [1.67, 17.03, 36.68], [3.68, 15.02, 36.12], [3.77, 16.63, 33.89], [1.9, 13.88, 33.74]], "largest_force_eV_per_A": 0.072}, "notes_on_the_results": {"warnings": ["The Fermi level has reached r²SCAN's own conduction band, whose carriers hold it back, so the barriers are less sure. The edges are read just behind the relaxed atoms.", "The joined cell has rearranged, moving an atom of La in LaRh by 1.4 Å, and another search could end elsewhere.", "In the joined cell, through much of the slab of LaRh, some distances between neighbours have changed by about 0.5 Å beyond any strain, so it may no longer have the structure that is named."]}, "run_times": ["structure search with the learned potential PET-MAD and D3 (200 atoms): 274 s on 16 vCPUs (AMD EPYC).", "r²SCAN+rVV10 potentials and edges of a bulk crystal in our DFT code (16 atoms): 6 s on 16 vCPUs (AMD EPYC).", "HSE06 band edges of a bulk crystal in our DFT code (16 atoms): 13 s on 16 vCPUs (AMD EPYC).", "r²SCAN+rVV10 relaxation of a slab in our DFT code, 2 runs (160 to 200 atoms): 437 to 2,881 s each on 16 vCPUs (Intel Xeon).", "r²SCAN+rVV10 single point of a slab in our DFT code (200 atoms): 444 s on 60 vCPUs (Intel Xeon).", "r²SCAN+rVV10 single point of a slab in our DFT code (160 atoms): 250 s on 16 vCPUs (Intel Xeon).", "r²SCAN+rVV10 relaxation of a slab in our DFT code (40 atoms): 235 s on 16 vCPUs (Intel Xeon).", "r²SCAN+rVV10 single point of a slab in our DFT code (40 atoms): 188 s on 16 vCPUs (Intel Xeon)."]}